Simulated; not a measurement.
{"material": "perovskite LaYO₃, stress-free", "wanted": "its energy against competing phases", "series": ["perovskite LaMO₃, stress-free: M changes"], "method": "Plane-wave PAW DFT in VASP 6.6.1 (a patched build, r10), at 0 K and without spin, in a neutral periodic cell, La₄Y₄O₁₂. It has a cutoff of 600 eV, mostly the GW potentials, a correction for Pulay stress, and 16 k-points, moved a quarter of a step off Γ. The learned potential PET-MAD searched for distortions from 34 shaken starts, and PBEsol relaxed its lowest minimum. Each functional relaxed the atoms and the lattice itself, and went on downhill wherever a vibration at Γ was unstable, alone or with a strain, whose stiffness was taken from the learned potential. So only distortions with this cell's period were tried. Each other phase has its own search and relaxations, in a cell and on a k-mesh of its own. The ilmenite-type and 4H hexagonal cells had no test of their vibrations in DFT. HSE06's energies are for the r²SCAN+rVV10 structures, as PBEsol's on a fine k-mesh plus the hybrid's change from it on a coarse one.", "definitions": "A formula unit is that of the undoped host, LaYO₃, with its share of any added or missing atoms. Energies have no zero-point or thermal part, and no surfaces. A cell's framework is the bonds of the cations on Y's sites, up to 1.3 times each one's mean length. The cell counts as its phase while it keeps most of the ideal framework's bonds, gains few others, and keeps roughly its shape, so it may be tilted, distorted, or rebuilt around a dopant. Coordinations are Hoppe's effective ones.", "known_errors": ["These energies have no check against measurements for such oxides.", "In four cases, finer k-meshes moved these energies by up to 1.5 meV per formula unit (6% of that difference), and HSE06's by up to 4 meV (1% of that one).", "The learned potential slightly favours polar forms. Of the first 135 cells that were searched again from another seed, two ended lower, by 1 and 4 meV per formula unit. "], "doubts": ["Some of these results are doubtful; see the notes after them."], "the ilmenite-type phase's energy over the perovskite one's, in meV per formula unit": {"r²SCAN+rVV10": 250.0, "PBEsol": 177.5, "LDA": 213.8, "HSE06": 167.4, "methods_agree_on_the_sign": "yes"}, "the 4H hexagonal phase's energy over the perovskite one's, in meV per formula unit": {"r²SCAN+rVV10": 529.5, "PBEsol": 397.1, "LDA": 449.0, "HSE06": 396.0, "methods_agree_on_the_sign": "yes"}, "each_phase_in_r²SCAN+rVV10": {"perovskite": {"space_group": "Pnma", "a_b_c_A": [4.225, 4.225, 4.245], "volume_per_formula_unit_A3": 75.74, "mean_bond_A_and_coordination": {"La": [2.457, 5.3], "Y": [2.257, 6.0]}, "framework's_bonds": {"ideal": 24, "lost": 0, "new": 0}, "largest_shift_from_an_ideal_site_A": 0.84, "HSE06_gap_eV": 6.41}, "ilmenite-type": {"space_group": "R-3", "a_b_c_A": [5.979, 5.979, 15.4], "volume_per_formula_unit_A3": 79.46, "mean_bond_A_and_coordination": {"La": [2.429, 5.8], "Y": [2.288, 5.9]}, "framework's_bonds": {"ideal": 12, "lost": 0, "new": 0}, "largest_shift_from_an_ideal_site_A": 0.17, "HSE06_gap_eV": 5.52}, "4H hexagonal": {"space_group": "Cc", "a_b_c_A": [6.203, 5.903, 10.228], "volume_per_formula_unit_A3": 82.35, "mean_bond_A_and_coordination": {"La": [2.435, 5.9], "Y": [2.291, 6.0]}, "framework's_bonds": {"ideal": 24, "lost": 2, "new": 2}, "largest_shift_from_an_ideal_site_A": 1.74, "HSE06_gap_eV": 4.86}}, "notes_on_the_results": {"doubts": ["From some starts the learned potential relaxed the 4H hexagonal cell into another structure, which it put about 64 meV per formula unit lower, so that cell is probably only metastable.", "The 4H hexagonal cell is partly rebuilt, since its framework has 2 bonds that the ideal phase lacks."]}, "run_times": ["a search with the learned potential PET-MAD, 3 runs (10 to 20 atoms): 36 to 85 s each on 16 vCPUs (AMD EPYC, Intel Xeon).", "PBEsol permittivity and Born charges by perturbation theory in Quantum ESPRESSO (20 atoms): 2,964 s on 16 vCPUs (AMD EPYC).", "PBEsol forces on displaced atoms in Quantum ESPRESSO, 3 runs (20 atoms): 695 to 850 s each on 16 vCPUs (AMD EPYC).", "a relaxation with the learned potential PET-MAD (20 atoms): 46 s on 8 vCPUs (AMD EPYC)."]}